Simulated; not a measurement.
{"formula": "Li2B24C", "space_group": "P-4n2", "property": "plasma frequency and Fermi velocity", "method": {"name": "r²SCAN", "program": "The DFT code and BoltzTraP2 26.3.1", "known_error": "In our tests on 28 metals, its plasma frequencies missed the measured ones by 13% in the median and were mostly too high, most of all in the magnets Fe and FeSn, at 1.7 and 2.6 times the measured."}, "notes": ["BoltzTraP2 interpolated the bands from 378 irreducible k-points. The sums over the Fermi surface are at 300 K, without spin–orbit coupling. The plasma frequency is Drude's, unscreened. All electrons are taken to have one mean free path λ, which isn't calculated. Correlations that make electrons heavier are left out."], "structure": {"cell": {"a": 8.862, "c": 4.988}, "sites": [["Li", "2a", 0, 0, 0], ["Li", "2c", 0, 0.5, 0.25], ["B", "8i", 0.0774, 0.2377, 0.9168], ["B", "8i", 0.0794, 0.3282, 0.5966], ["B", "8i", 0.0886, 0.7714, 0.0856], ["B", "8i", 0.0942, 0.6863, 0.4115], ["B", "8i", 0.1174, 0.1272, 0.6209], ["B", "8i", 0.2373, 0.2498, 0.4236], ["C", "2b", 0, 0, 0.5]], "relaxed_in": "r²SCAN", "starting_structure": "a guess, made by putting other elements into another crystal's structure, and relaxing or resizing it with learned potentials"}, "values": {"plasma_frequency_eV": 2.45, "rms_fermi_velocity_1e5_m_per_s": 3.07, "resistivity_times_mean_free_path_1e-16_ohm_m2": 28.8, "lowest_plasma_frequency_eV": 1.69, "highest_plasma_frequency_eV": 3.52, "resistivity_times_mean_free_path_along_best_axis_1e-16_ohm_m2": 15.7, "resistivity_times_mean_free_path_along_worst_axis_1e-16_ohm_m2": 49.4}, "ground_state": {"method": "r²SCAN", "program": "dft", "energy_above_hull_meV_per_atom": 14, "magnetic_order": "none"}, "notes_on_the_results": {"notes": ["The plasma frequency is 1.69 eV in the ab plane and 3.52 along c, with a root mean square of 2.45. On their own k-mesh, these sums have 0.18 states per eV and atom at the Fermi level.", "The resistivity times λ is 49.4 × 10⁻¹⁶ Ω m² in the ab plane and 15.7 along c, with a harmonic mean of 28.8.", "The remaining notes are on the crystal's structure and ground state.", "The ground state's Fermi level lies about 0.7 eV below a gap of about 2.8 eV, with 4 holes between them for every 54 atoms."]}, "run_times": {"this_property": ["r²SCAN single point with band energies, 7 runs (54 atoms, 128 k-points): from 29 s (bands at 156 k-points) to 2.3 min (bands at 320 k-points) on 16 vCPUs, summing to 6.8 min.", "BoltzTraP2, band interpolation and Boltzmann transport, 4 runs (54 atoms, 9 bands): from 3 s (30 irreducible k-points) to 4 s (378 irreducible k-points) on 4 vCPUs (AMD EPYC), summing to 13 s.", "Together these used 1.8 vCPU-hours."]}}